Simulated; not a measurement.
{"reaction": "SiBr4 + Al(C2H5)3 → SiBr3CH2CH3 + Al(C2H5)2Br", "what": "Exchange of ligands in the gas: Br on Si changes places with C2H5 on the Al of Al(C2H5)3.", "about": "One reaction of two uncharged molecules in the gas. The first is a precursor for atomic layer or chemical vapour deposition, a fragment of one or the product of its earlier exchanges, and the other a co-reactant, etchant, by-product or radical that it may meet. Such reactions run where doses overlap, and are only analogues of those on a surface. The reaction was listed by rule, so the same pair may react faster in another way, and its molecules may never have been made. Each is taken as a monomer, though some, such as BH3 and many of Al's, dimerise. Formulas show which atoms are joined, and no multiple bonds.", "method": {"program": "PySCF 2.15.1, in Gaussian basis sets with density fitting. Elements beyond Kr have scalar-relativistic core potentials, and lighter ones no relativity.", "search": "The learned potential OrbMol-v2 searched each molecule's shapes, conformers and spins. It sought the path from random guesses with the bonds half made, and by drawing the free molecules together, and followed each saddle down on both sides. Isomers of one complex are taken to interconvert freely.", "structures": "The lowest few forms of each molecule and the lowest path's saddles were relaxed in ωB97X-D3(BJ), in def2-TZVP with def2-SVP on C and H. So were that path's intermediates, and the reactants' complex and the deepest one where the potential binds them by over 34 kJ/mol, in one whole spin. That functional also gave the harmonic vibrations (by finite differences), the dipoles, the Mayer bond orders and the Hirshfeld charges, whose free atoms are spherical, spin-restricted Hartree–Fock ones.", "energies": "Single points on those structures in def2-TZVPD, with no counterpoise correction. ωB97M-V is the main method, and each molecule has the spin that is lowest in it. Open shells are unrestricted, and so is a singlet saddle, pair's complex or molecule with a partly filled d shell, where ωB97X-D3(BJ) finds that lower. Those states were tested for stability only in that functional, from which the others start. The d⁰ molecules of Cr, Ru and Os were tested too, unless a doubt says otherwise, but are taken as open shells only where all four functionals prefer that by 8 kJ/mol or more, since exact exchange favours it. Other singlet molecules are restricted and untested. r²SCAN has no exact exchange, and usually puts barriers too low. Spin–orbit coupling is left out, but for the levels of free O, OH and halogen atoms, which are from separate first-order PBE0 runs in our DFT code.", "CCSD(T)": "On restricted Hartree–Fock orbitals with a frozen core, in def2-TZVPP, plus MP2's change on going to def2-QZVPP. It isn't extrapolated to a complete basis. Transition metals' outer s and p shells, and the d shells of Ga to Br and In to I, are correlated in these valence bases with no counterpoise correction, which overbinds their saddles and complexes (by up to 26 kJ/mol, or 39%, in a few tests in MP2).", "thermal_terms": "Ideal gases at 1 bar, of rigid rotors with unscaled harmonic vibrations, each in one conformer. The entropy of modes under about 100 cm⁻¹ is damped by Grimme's formula. All the methods share these terms.", "rates": "Transition-state theory from the free reactants over each saddle, with Eckart's tunnelling. That is in series with their meeting, as hard spheres 5 Å across, and with the products' parting, by detailed balance with such a meeting (or for a single product, with its falling apart at kT/h). They're forward rates, in the limit of high pressure, with any complex in a steady state. An error of 10 kJ/mol changes one eightfold at 300 °C. The shared entropies' error can be tenfold too, and isn't in the spread."}, "known_errors": ["Against measurements on small molecules, ωB97M-V missed three of our five marks. Its reaction enthalpies are off by 7 kJ/mol on average (8%) in 27 cases with no transition metal, which passed, and by 20 (24%) in 14 with one, which missed. Its 16 rates of abstraction are off threefold on average, which passed. Its 12 other rates are off twentyfold, and their changes between like cases by 106%, which missed. The worst are its only two of transition metals: Ti(NMe2)4 with NH3 is ten million times too slow, for no known reason, and Fe(CO)4 with H2, which changes spin, 20,000 times too fast. Its 20 activation energies are off by 7 kJ/mol (42%), which missed. In that order CCSD(T), which lacks that Ti case, is off by 6%, 16%, elevenfold, eightfold and 21%. Four more cases have no calculated rate. Nearly all the rates are of silanes and germanes, and none is of Mo, W, Ru, Rh or Ir, nor of an exchange between centres, a silylation, an addition to an oxo or a transfer of O.", "In 47 random cases with a rate, most of them small, a separate search from other random starts gave one over ten times higher in 1 (2%), by 300,000 times, and over ten times lower in 2.", "DFT refines only the potential's lowest saddle for a stage, unless that fails. "], "molecules": {"SiBr4": {"spin": "singlet", "reacting_bonds": ["Si–Br 2.18 Å, order 1.26"], "charges_e": ["Si +0.25"], "dipole_D": 0.01, "symmetry_number": 12}, "Al(C2H5)3": {"spin": "singlet", "reacting_bonds": ["Al–C 1.96 Å, order 1.03"], "charges_e": ["Al +0.57"], "dipole_D": 0.0, "symmetry_number": 3}, "SiBr3CH2CH3": {"spin": "singlet", "reacting_bonds": ["Si–C 1.85 Å, order 1.14"], "charges_e": ["Si +0.30"], "dipole_D": 2.09, "symmetry_number": 1}, "Al(C2H5)2Br": {"spin": "singlet", "reacting_bonds": ["Al–Br 2.27 Å, order 1.12"], "charges_e": ["Al +0.54"], "dipole_D": 2.27, "symmetry_number": 2}}, "reaction_enthalpy_at_298_K_kJ_mol": {"ωB97M-V": -125.1, "PW6B95-D3(BJ)": -123.5, "PBE0-D3(BJ)": -124.9, "r²SCAN-D4": -124.8, "CCSD(T)": -127.2, "range": "3.7 kJ/mol, 3% of their mean size", "signs": "agree"}, "of_which_zero_point_kJ_mol": 5.8, "reaction_entropy_at_298_K_J_mol_K": 15.0, "ωB97M-V_reaction_free_energy_at_1_bar_kJ_mol": {"100 °C": -131.0, "200 °C": -132.8, "300 °C": -134.6, "400 °C": -136.5}, "paths": [{"whole_spin": "singlet", "tries": 208, "path": "The lowest found. A lower one may exist.", "stages": [{"saddle_between": "the reactants' complex and the products' complex, by descents on the potential, whose saddle is like this one", "imaginary_mode_cm-1": "178i", "enthalpy_over_the_free_reactants_at_298_K_kJ_mol": {"ωB97M-V": 71.7, "PW6B95-D3(BJ)": 59.4, "PBE0-D3(BJ)": 62.5, "r²SCAN-D4": 71.6, "range": "12.3 kJ/mol, 19% of their mean size", "signs": "agree"}, "of_which_zero_point_kJ_mol": 8.0, "entropy_at_298_K_J_mol_K": -200.3, "parting": ["Si–Br 2.31 Å, order 0.92", "Al–C 2.05 Å, order 0.68"], "forming": ["Si–C 2.45 Å, order 0.42", "Al–Br 2.49 Å, order 0.48"], "charge_on_the_first_reactants_atoms_e": 0.08, "structure_Å": "Br 0.00 0.00 0.00; Si -1.75 -1.18 0.93; Br -3.57 -1.16 -0.31; Br -0.92 -3.14 0.14; Br -1.79 -1.82 3.05; Al -0.68 1.45 1.91; C 0.38 0.89 3.45; H 0.65 -0.18 3.43; H 1.34 1.43 3.37; C -0.30 1.24 4.78; H 0.35 1.04 5.65; H -1.23 0.67 4.92; H -0.57 2.31 4.83; C -2.66 0.91 1.81; H -2.59 1.37 2.83; H -3.35 0.10 2.07; C -3.34 1.89 0.83; H -3.16 2.93 1.11; H -2.97 1.76 -0.20; H -4.43 1.73 0.80; C -0.45 3.26 1.20; H -0.92 3.35 0.21; H -0.97 3.99 1.85; C 1.04 3.62 1.11; H 1.21 4.62 0.67; H 1.52 3.61 2.10; H 1.60 2.90 0.49"}], "lowest_complexes_found": [{"what": "the products' complex", "enthalpy_over_the_free_reactants_at_298_K_kJ_mol": {"ωB97M-V": -163.3, "PW6B95-D3(BJ)": -164.5, "PBE0-D3(BJ)": -165.1, "r²SCAN-D4": -158.3, "range": "6.8 kJ/mol, 4% of their mean size", "signs": "agree"}, "entropy_at_298_K_J_mol_K": -172.1, "parting": ["Si–Br 3.97 Å, order 0.02", "Al–C 4.07 Å, order 0.00"], "forming": ["Si–C 1.84 Å, order 1.16", "Al–Br 2.30 Å, order 1.02"], "other_bonds_between_the_two": ["Br–Al 2.71 Å, order 0.32"], "charge_on_the_first_reactants_atoms_e": 0.0}, {"what": "the reactants' complex", "enthalpy_over_the_free_reactants_at_298_K_kJ_mol": {"ωB97M-V": -27.0, "PW6B95-D3(BJ)": -32.0, "PBE0-D3(BJ)": -27.4, "r²SCAN-D4": -21.1, "range": "10.9 kJ/mol, 41% of their mean size", "signs": "agree"}, "entropy_at_298_K_J_mol_K": -170.6, "parting": ["Si–Br 2.21 Å, order 1.12", "Al–C 1.97 Å, order 1.04"], "forming": ["Si–C 3.97 Å, order 0.00", "Al–Br 2.81 Å, order 0.22"], "charge_on_the_first_reactants_atoms_e": 0.26}]}], "rates": {"°C": [100, 200, 300, 400], "log10_rate_constant_cm3_per_molecule_and_s": {"ωB97M-V": [-26.9, -24.6, -23.0, -21.9], "PW6B95-D3(BJ)": [-25.2, -23.2, -21.9, -20.9], "PBE0-D3(BJ)": [-25.6, -23.6, -22.2, -21.2], "r²SCAN-D4": [-26.9, -24.6, -23.0, -21.9], "range": [1.7, 1.4, 1.1, 1.0]}, "ωB97M-V_log10_chance_per_collision": [-17.3, -15.0, -13.5, -12.4], "ωB97M-V_limited_at_300_°C_by": "a saddle", "ωB97M-V_tunnelling_factor_at_the_highest_saddle": [1.0, 1.0, 1.0, 1.0]}, "run_times": ["search over shapes, conformers and spins, with the learned potential OrbMol-v2, 4 runs (5 to 22 atoms): 16 to 98 s each on 4 vCPUs (AMD EPYC).", "ωB97X-D3(BJ) relaxations and vibrations, and single points in four functionals, in PySCF, 4 runs (5 to 22 atoms): 312 to 856 s each on 8 vCPUs (AMD EPYC).", "search for a reaction's path, with the learned potential OrbMol-v2, 2 runs (27 atoms): 1,445 to 1,669 s each on 16 vCPUs (AMD EPYC).", "ωB97X-D3(BJ) saddle search and vibrations, and single points in four functionals, in PySCF (27 atoms): 5,672 s on 16 vCPUs (Intel Xeon).", "ωB97X-D3(BJ) relaxation of a complex, its vibrations, and single points in four functionals, in PySCF, 2 runs (27 atoms): 5,252 to 6,497 s each on 16 vCPUs (AMD EPYC).", "CCSD(T) in a triple-zeta basis, and MP2 in that and a quadruple-zeta one, in PySCF, 3 runs (5 to 16 atoms): 351 to 1,607 s each on 16 vCPUs (AMD EPYC).", "CCSD(T) in a triple-zeta basis, and MP2 in that and a quadruple-zeta one, in PySCF (22 atoms): 1,993 s on 32 vCPUs (AMD EPYC)."]}